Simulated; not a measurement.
{"reaction": "PtCl2(CO) + HF → PtHCl2F(CO)", "what": "Oxidative addition in the gas: the metal inserts into the F–H bond of HF.", "about": "One reaction of two uncharged molecules in the gas. The first is a precursor for atomic layer or chemical vapour deposition, a fragment of one or the product of its earlier exchanges, and the other a co-reactant, etchant, by-product or radical that it may meet. Such reactions run where doses overlap, and are only analogues of those on a surface. The reaction was listed by rule, so the same pair may react faster in another way, and its molecules may never have been made. Each is taken as a monomer, though some, such as BH3 and many of Al's, dimerise. Formulas show which atoms are joined, and no multiple bonds.", "method": {"program": "PySCF 2.15.1, in Gaussian basis sets with density fitting. Elements beyond Kr have scalar-relativistic core potentials, and lighter ones no relativity.", "search": "The learned potential OrbMol-v2 searched each molecule's shapes, conformers and spins. It sought the path from random guesses with the bonds half made, and by drawing the free molecules together, and followed each saddle down on both sides. Isomers of one complex are taken to interconvert freely.", "structures": "The lowest few forms of each molecule and the lowest path's saddles were relaxed in ωB97X-D3(BJ), in def2-TZVP with def2-SVP on C and H. So were that path's intermediates, and the reactants' complex and the deepest one where the potential binds them by over 34 kJ/mol, in one whole spin. That functional also gave the harmonic vibrations (by finite differences), the dipoles, the Mayer bond orders and the Hirshfeld charges, whose free atoms are spherical, spin-restricted Hartree–Fock ones.", "energies": "Single points on those structures in def2-TZVPD, with no counterpoise correction. ωB97M-V is the main method, and each molecule has the spin that is lowest in it. Open shells are unrestricted, and so is a singlet saddle, pair's complex or molecule with a partly filled d shell, where ωB97X-D3(BJ) finds that lower. Those states were tested for stability only in that functional, from which the others start. The d⁰ molecules of Cr, Ru and Os were tested too, unless a doubt says otherwise, but are taken as open shells only where all four functionals prefer that by 8 kJ/mol or more, since exact exchange favours it. Other singlet molecules are restricted and untested. r²SCAN has no exact exchange, and usually puts barriers too low. Spin–orbit coupling is left out, but for the levels of free O, OH and halogen atoms, which are from separate first-order PBE0 runs in our DFT code.", "CCSD(T)": "On restricted Hartree–Fock orbitals with a frozen core, in def2-TZVPP, plus MP2's change on going to def2-QZVPP. It isn't extrapolated to a complete basis. Transition metals' outer s and p shells, and the d shells of Ga to Br and In to I, are correlated in these valence bases with no counterpoise correction, which overbinds their saddles and complexes (by up to 26 kJ/mol, or 39%, in a few tests in MP2).", "thermal_terms": "Ideal gases at 1 bar, of rigid rotors with unscaled harmonic vibrations, each in one conformer. The entropy of modes under about 100 cm⁻¹ is damped by Grimme's formula. All the methods share these terms.", "rates": "Transition-state theory from the free reactants over each saddle, with Eckart's tunnelling. That is in series with their meeting, as hard spheres 5 Å across, and with the products' parting, by detailed balance with such a meeting (or for a single product, with its falling apart at kT/h). They're forward rates, in the limit of high pressure, with any complex in a steady state. An error of 10 kJ/mol changes one eightfold at 300 °C. The shared entropies' error can be tenfold too, and isn't in the spread."}, "known_errors": ["Against measurements on small molecules, ωB97M-V missed three of our five marks. Its reaction enthalpies are off by 7 kJ/mol on average (8%) in 27 cases with no transition metal, which passed, and by 20 (24%) in 14 with one, which missed. Its 16 rates of abstraction are off threefold on average, which passed. Its 12 other rates are off twentyfold, and their changes between like cases by 106%, which missed. The worst are its only two of transition metals: Ti(NMe2)4 with NH3 is ten million times too slow, for no known reason, and Fe(CO)4 with H2, which changes spin, 20,000 times too fast. Its 20 activation energies are off by 7 kJ/mol (42%), which missed. In that order CCSD(T), which lacks that Ti case, is off by 6%, 16%, elevenfold, eightfold and 21%. Four more cases have no calculated rate. Nearly all the rates are of silanes and germanes, and none is of Mo, W, Ru, Rh or Ir, nor of an exchange between centres, a silylation, an addition to an oxo or a transfer of O.", "In 47 random cases with a rate, most of them small, a separate search from other random starts gave one over ten times higher in 1 (2%), by 300,000 times, and over ten times lower in 2.", "DFT refines only the potential's lowest saddle for a stage, unless that fails. "], "molecules": {"PtCl2(CO)": {"spin": "singlet", "charges_e": ["Pt +0.41"], "dipole_D": 1.05, "symmetry_number": 2}, "HF": {"spin": "singlet", "reacting_bonds": ["F–H 0.93 Å, order 0.97"], "charges_e": ["F -0.22"], "dipole_D": 1.9, "symmetry_number": 1}, "PtHCl2F(CO)": {"spin": "singlet", "reacting_bonds": ["Pt–F 1.90 Å, order 0.71", "Pt–H 1.50 Å, order 0.91"], "charges_e": ["Pt +0.56"], "dipole_D": 4.61, "symmetry_number": 1}}, "the_parted_bond_in_the_product": "F–H 2.57 Å, order 0.03", "reaction_enthalpy_at_298_K_kJ_mol": {"ωB97M-V": 63.1, "PW6B95-D3(BJ)": 67.1, "PBE0-D3(BJ)": 61.9, "r²SCAN-D4": 32.9, "CCSD(T)": 62.9, "range": "34.2 kJ/mol, 59% of their mean size", "signs": "agree"}, "of_which_zero_point_kJ_mol": 3.9, "reaction_entropy_at_298_K_J_mol_K": -139.4, "ωB97M-V_reaction_free_energy_at_1_bar_kJ_mol": {"100 °C": 115.1, "200 °C": 128.8, "300 °C": 142.4, "400 °C": 155.8}, "paths": [{"whole_spin": "singlet", "tries": 192, "path": "The lowest found. A lower one may exist.", "stages": [{"saddle_between": "the reactants' complex and the product, by descents in DFT", "imaginary_mode_cm-1": "1085i", "enthalpy_over_the_free_reactants_at_298_K_kJ_mol": {"ωB97M-V": 112.8, "PW6B95-D3(BJ)": 114.8, "PBE0-D3(BJ)": 110.1, "r²SCAN-D4": 81.5, "CCSD(T)": 114.4, "range": "33.3 kJ/mol, 31% of their mean size", "signs": "agree"}, "of_which_zero_point_kJ_mol": -2.5, "entropy_at_298_K_J_mol_K": -139.5, "parting": ["F–H 1.52 Å, order 0.24"], "forming": ["Pt–F 1.98 Å, order 0.56", "Pt–H 1.57 Å, order 0.71"], "charge_on_the_first_reactants_atoms_e": 0.1, "structure_Å": "Pt 0.00 0.00 0.00; C -1.76 0.12 0.65; O -2.82 0.24 1.00; Cl -0.63 -1.64 -1.45; Cl 0.70 1.53 1.54; F 1.71 0.20 -0.97; H 0.41 0.95 -1.18"}], "lowest_complexes_found": [{"what": "the reactants' complex", "enthalpy_over_the_free_reactants_at_298_K_kJ_mol": {"ωB97M-V": -77.6, "PW6B95-D3(BJ)": -69.3, "PBE0-D3(BJ)": -70.1, "r²SCAN-D4": -77.2, "range": "8.3 kJ/mol, 11% of their mean size", "signs": "agree"}, "entropy_at_298_K_J_mol_K": -137.4, "parting": ["F–H 0.97 Å, order 0.83"], "forming": ["Pt–F 2.17 Å, order 0.26", "Pt–H 2.39 Å, order 0.00"], "other_bonds_between_the_two": ["Cl–H 2.08 Å, order 0.15"], "charge_on_the_first_reactants_atoms_e": -0.09}]}], "rates": {"°C": [100, 200, 300, 400], "log10_rate_constant_cm3_per_molecule_and_s": {"ωB97M-V": [-29.1, -25.7, -23.4, -21.8], "PW6B95-D3(BJ)": [-29.4, -25.9, -23.6, -21.9], "PBE0-D3(BJ)": [-28.7, -25.4, -23.2, -21.6], "r²SCAN-D4": [-24.7, -22.2, -20.6, -19.4], "CCSD(T)": [-29.3, -25.9, -23.6, -21.9], "range": [4.7, 3.7, 3.0, 2.5]}, "ωB97M-V_log10_chance_per_collision": [-19.8, -16.5, -14.2, -12.6], "ωB97M-V_limited_at_300_°C_by": "a saddle", "ωB97M-V_tunnelling_factor_at_the_highest_saddle": [2.3, 1.6, 1.4, 1.3]}, "doubts": ["A single product has to lose its energy in collisions, so at a reactor's low pressure the rate can be far lower, or the product may fall apart in another way.", "Some of these results are doubtful; see the notes after them."], "notes_on_the_results": {"doubts": ["In ωB97X-D3(BJ) PtHCl2F(CO) has a singlet form at least 11 kJ/mol lower, in which a new C–F bond has formed, so it may not last."]}, "run_times": ["search over shapes, conformers and spins, with the learned potential OrbMol-v2, 3 runs (2 to 7 atoms): 12 to 33 s each on 4 vCPUs (AMD EPYC).", "ωB97X-D3(BJ) relaxations and vibrations, and single points in four functionals, in PySCF, 2 runs (5 to 7 atoms): 673 to 3,696 s each on 16 vCPUs (AMD EPYC).", "ωB97X-D3(BJ) relaxations and vibrations, and single points in four functionals, in PySCF (2 atoms): 10 s on 4 vCPUs (AMD EPYC).", "search for a reaction's path, with the learned potential OrbMol-v2, 2 runs (7 atoms): 115 to 227 s each on 16 vCPUs (AMD EPYC).", "ωB97X-D3(BJ) saddle search and vibrations, and single points in four functionals, in PySCF (7 atoms): 501 s on 8 vCPUs (AMD EPYC).", "ωB97X-D3(BJ) relaxation of a complex, its vibrations, and single points in four functionals, in PySCF (7 atoms): 244 s on 8 vCPUs (AMD EPYC).", "CCSD(T) in a triple-zeta basis, and MP2 in that and a quadruple-zeta one, in PySCF, 2 runs (7 atoms): 642 to 1,039 s each on 16 vCPUs (AMD EPYC, Intel Xeon).", "CCSD(T) in a triple-zeta basis, and MP2 in that and a quadruple-zeta one, in PySCF (5 atoms): 563 s on 8 vCPUs (AMD EPYC).", "CCSD(T) in a triple-zeta basis, and MP2 in that and a quadruple-zeta one, in PySCF (2 atoms): 4 s on 4 vCPUs (AMD EPYC).", "search for forms with the ligands in other places, with the learned potential OrbMol-v2 (7 atoms): 25 s on 4 vCPUs (AMD EPYC)."]}